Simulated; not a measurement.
{"title": "Electromigration barriers: the Ir adatom on IrSi(100)", "crystal": {"formula": "IrSi", "structure": "MnP type", "space group": "Pnma (62)"}, "face": "An ideal cut, bare and relaxed, with no search for a reconstruction or segregation. It has Si outermost. Of this plane's 3 ideal cuts it's the lowest in r²SCAN, at the exact composition. Those cuts are all between whole layers. A face with only part of its top layer wasn't among them, and can be lower.", "method": "Plane-wave PAW DFT, in a periodic supercell at 0 K, from structures that a learned potential proposed.", "no_result": "The clean face's cell of 78 atoms has an unstable vibration in r²SCAN, of 1.9i THz, so at 0 K it would distort, and its defects' energies aren't given. That is with 0.25 eV of smearing and k-points up to 0.26 Å⁻¹ apart. A slight instability can be an error of those or of the functional, and warmth can steady a real one.", "run_times": ["r²SCAN relaxation of the crystal, and its stresses in each functional, in the DFT code (8 atoms): 102 s on 16 vCPUs (AMD EPYC).", "r²SCAN relaxation of the clean face in the DFT code (13 atoms): 20 s on 16 vCPUs (Intel Xeon).", "r²SCAN relaxation (78 atoms): 104 s on 16 vCPUs (Intel Xeon).", "r²SCAN single point, with a search for lower electronic states, in the DFT code (78 atoms): 816 s on 16 vCPUs (Intel Xeon).", "PBEsol single point, with a search for lower electronic states, in the DFT code (78 atoms): 14 s on one H100.", "RPBE single point, with a search for lower electronic states, in the DFT code (78 atoms): 15 s on one H100.", "r²SCAN vibrations in the DFT code (78 atoms): 71 s on one H100."]}